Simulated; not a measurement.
{"formula": "CrPoBr", "space_group": "P3m1", "property": "band gap", "method": {"name": "HSE06, without phonons or spin–orbit coupling", "program": "dft", "known_error": "In our tests on 44 magnetic insulators of 3d metals, HSE06 missed the measured gap, mostly an edge of absorption, by 0.7 eV on average, and was usually too wide."}, "notes": ["The least direct gap is taken within one spin.", "HSE06's band edges were sought on its k-mesh, at points where the ground state's bands lie at or near their edges, and where its own levels pointed to a narrower gap. So a place that symmetry doesn't fix is usually taken from those bands, and is only rough.", "HSE06 can hold up moments and open a false gap in a compound that is really a metal, as many with one d electron or a mixed valence are.", "HSE06 with spin–orbit coupling isn't set up here for magnets.", "Spin–orbit coupling, which is left out, may change this gap.", "Coordinates of k are in the reciprocal axes of the conventional cell.", "The remaining notes are on the crystal's structure and ground state.", "Nearly all the compounds of Po from which the hull is built are copies of like elements' compounds, so a missing competing phase is likelier than usual.", "r²SCAN+rVV10 can choose the wrong magnetic order, or give one to a crystal that really has none."], "structure": {"cell": {"a": 3.842, "c": 6.533}, "sites": [["Cr", "1a", 0, 0, 0], ["Po", "1b", "1/3", "2/3", 0.2541], ["Br", "1c", "2/3", "1/3", 0.7728]], "relaxed_in": "r²SCAN+rVV10", "starting_structure": "a guess, made by putting other elements into another crystal's structure, with its cell estimated from like compounds, by learned potentials and a fit to DFT's volumes"}, "values": {"band_gap_eV": 0.36, "gap_type": "between opposite spins", "valence_top_at": "Γ", "conduction_bottom_at": "K", "least_direct_gap_eV": 1.93, "least_direct_gap_at": "near k = (0.04, 0.24, 0.31)", "band_gap_with_spin_orbit_eV": null}, "ground_state": {"method": "r²SCAN+rVV10", "program": "dft", "energy_above_hull_meV_per_atom": 0, "band_gap_eV": 0.2, "band_gap_with_spin_orbit_eV": 0.0, "magnetic_order": "ferromagnetic"}, "notes_on_the_results": {"notes": ["The valence top is in the minority spin, and the conduction bottom in the other."]}, "run_times": {"this_property": ["HSE06 single point with band energies, 2 runs (3 atoms, 144 k-points, bands at 3 k-points, spin-polarised): 29 to 50 s each on 16 vCPUs.", "PBEsol+U single point, 6 runs (3 atoms, 36 k-points, spin-polarised): 6 to 11 s each on 4 vCPUs (Intel Xeon), summing to 46 s.", "PBEsol+U search for the lowest filling of the orbitals (3 atoms, 36 k-points, spin-polarised, light settings): 5 s on 4 vCPUs (Intel Xeon).", "Together these used 24 vCPU-minutes."]}}